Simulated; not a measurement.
{"subject": "Diffusion of the Ti vacancy along the (011) twin boundary of TiSi2 (C54)", "series": ["Vacancies, alone or with a guest, diffusing along the (011) twin boundary of TiSi2 (C54), in which the moving element changes", "Diffusion of the Ti vacancy along grain boundaries of TiSi2 (C54), in which the boundary changes"], "method": "Plane-wave PAW r²SCAN, at a cutoff of 360 eV, with no spin–orbit coupling, zero-point energy, tunnelling or entropy. The periodic cell has 192 sites and one defect, 11.2 Å from its images. Its size is fixed, as are the atoms at its second boundary, 12.0 Å away. The perfect crystal's cell has 96 sites, and meshes that are about as dense. A learned potential proposed the defect's forms and the hops between them, some of several atoms at once, within about 4.5 Å of the boundary. An optimiser of ours then relaxed on r²SCAN's forces the forms that might be lowest, and the forms and saddles of the lowest routes, aiming at 0.03 eV/Å, on 4 k-points and with a Gaussian smearing of 0.25 eV. Those runs had no spin. For some lesser hop it found only a path that stays under the route's top, and no saddle. Hops in which atoms pass from site to site in a ring round the cell, or that take an antisite about half its width from the rest of the defect, were left out. Each relaxed hop was traced from end to end, in steps that move no atom by more than about 1 Å, so a short one may have no points but its ends and its top. No frequencies were calculated. Each energy is a single point on 22 k-points, with a search for lower electronic states, extrapolated from a smearing of 0.15 eV. There the program solves a few k-points and interpolates to the rest, and the search's trials take a coarser mesh. The other methods are such single points on r²SCAN's deciding structures, on 22 k-points, scaled to their own volume of TiSi2: PBEsol (330 eV, lengths × 0.996) and RPBE (330 eV, lengths × 1.0114). Lengths, charges and moments are r²SCAN's. A route is a chain of hops that carries the defect on without end, at least partly along the named direction, and its migration barrier is its highest point over that defect's lowest form. Either element could hop into the vacancy, making antisites near it (up to three in the search's starts), so the defect is any such group that lacks one Ti atom, and it travels whole. Routes that need a second vacancy are left out. The clean boundary has the crystal's composition, and a strongly bound defect may mean that a real one doesn't. Each migration barrier counts from the lowest state in its own cell, so where the boundary binds the mover it can have a higher one than the crystal and still carry more.", "known_errors": "In random cases without a gap, a second search, twice as hard and on another potential, changed the easiest direction's value by 0.03 eV on average (2% of the mean value), and by over 0.1 eV in 4 of 32, and the other direction's by 0.02 eV on average (1% of the mean value), and by over 0.1 eV in 3 of 32. In tests, mostly of metals' grain boundaries, a new search in a cell of about twice the area changed the easiest direction's value by 0.15 eV on average (8% of the mean value), and by over 0.1 eV in 7 of 12, and the other direction's by 0.13 eV on average (6% of the mean value), and by over 0.1 eV in 3 of 11. One ordered boundary or interface at 0 K isn't a real one, which is more disordered and has many routes. ", "lab_check": "Too few measurements could be compared to pass or fail our migration barriers in conducting compounds. The mean error of r²SCAN was 1.56 eV for 3 loosely measured activation energies of guests in films of TiN (205% of their size, with all of ours too high). Such measurements disagree widely, and a film may have open gaps between its grains.", "clean_boundary": {"method": "r²SCAN", "crystal": "C54", "disorientation_deg": 88.03, "energy_J_m2": 0.273, "excess_volume_A": 0.12, "work_of_separation_J_m2": 3.71, "roomiest_hole_radius_A": 2.19, "roomiest_hole_radius_in_the_bulk_A": 1.74, "repeat_in_coincidence_cells": 1, "found_by": "A search of 1,394 trials on interatomic potentials, ranked by the learned PET-MAD, varied the grains' slide, the boundary's number of atoms and its repeat, at the crystal's composition. r²SCAN relaxed the lowest candidates, and this is the lowest of those that ended soundly, or the simplest that ties with it."}, "in_the_perfect_crystal": [{"defect": "the Ti vacancy", "searched": {"PET-MAD": {"starts": 228, "forms": 192, "paths": 189}, "r²SCAN": {"forms": 6, "paths": 1, "further_tops_looked_at": 2}}, "forms": [{"form": "A", "emptiest_Ti_site_before_it_was_emptied": {"neighbours_A": {"Si": [2.55, 2.55, 2.55, 2.55, 2.74, 2.74, 2.74, 2.74, 2.78, 2.78], "Ti": [3.19, 3.19, 3.19, 3.19]}, "next_atom_beyond_those_A": 4.18, "Voronoi_volume_A3": 14.0}, "nearest_atom_to_that_site_now_A": 2.42, "over_the_lowest_form_eV": {"r²SCAN": 0.0}}, {"form": "B", "antisites": ["Si on Ti, 2.5 Å from the empty site"], "element_of_the_empty_site": "Si", "emptiest_Si_site_before_it_was_emptied": {"neighbours_A": {"Si": [2.52, 2.52, 2.67, 2.79, 2.79, 3.19, 3.19, 3.19, 3.19], "Ti": [2.55, 2.55, 2.74, 2.74, 2.78]}, "next_atom_beyond_those_A": 4.18, "Voronoi_volume_A3": 13.9}, "nearest_atom_to_that_site_now_A": 2.52, "over_the_lowest_form_eV": {"r²SCAN": 1.98}}, {"form": "C", "antisites": ["Si on Ti, 2.7 Å from the empty site"], "element_of_the_empty_site": "Si", "emptiest_Si_site_before_it_was_emptied": {"neighbours_A": {"Si": [2.52, 2.52, 2.67, 2.79, 2.79, 3.19, 3.19, 3.19, 3.19], "Ti": [2.55, 2.55, 2.74, 2.74, 2.78]}, "next_atom_beyond_those_A": 4.18, "Voronoi_volume_A3": 13.9}, "nearest_atom_to_that_site_now_A": 2.48, "over_the_lowest_form_eV": {"r²SCAN": 2.3}}, {"form": "D", "antisites": ["Si on Ti, 2.8 Å from the empty site"], "element_of_the_empty_site": "Si", "emptiest_Si_site_before_it_was_emptied": {"neighbours_A": {"Si": [2.52, 2.52, 2.67, 2.79, 2.79, 3.19, 3.19, 3.19, 3.19], "Ti": [2.55, 2.55, 2.74, 2.74, 2.78]}, "next_atom_beyond_those_A": 4.18, "Voronoi_volume_A3": 13.9}, "nearest_atom_to_that_site_now_A": 2.48, "over_the_lowest_form_eV": {"r²SCAN": 2.45}}, {"form": "E", "antisites": ["Si on Ti, 2.5 Å from the empty site"], "atoms_between_sites": ["Si"], "element_of_the_empty_site": "Si", "emptiest_Si_site_before_it_was_emptied": {"neighbours_A": {"Si": [2.52, 2.52, 2.67, 2.79, 2.79, 3.19, 3.19, 3.19, 3.19], "Ti": [2.55, 2.55, 2.74, 2.74, 2.78]}, "next_atom_beyond_those_A": 4.18, "Voronoi_volume_A3": 13.9}, "nearest_atom_to_that_site_now_A": 1.44, "host_atoms_well_off_their_sites": 1, "over_the_lowest_form_eV": {"r²SCAN": 2.48}}, {"form": "F", "antisites": ["Si on Ti, 4.2 Å from the empty site"], "element_of_the_empty_site": "Si", "emptiest_Si_site_before_it_was_emptied": {"neighbours_A": {"Si": [2.52, 2.52, 2.67, 2.79, 2.79, 3.19, 3.19, 3.19, 3.19], "Ti": [2.55, 2.55, 2.74, 2.74, 2.78]}, "next_atom_beyond_those_A": 4.18, "Voronoi_volume_A3": 13.9}, "nearest_atom_to_that_site_now_A": 2.41, "over_the_lowest_form_eV": {"r²SCAN": 2.76}}], "main_hops": [{"hop": 1, "between_forms": ["A", "A"], "atoms_that_move_A": [["Ti", 3.28]], "Ti_at_the_top": {"neighbours_A": {"Si": [2.4, 2.4, 2.46, 2.46]}, "next_atom_beyond_those_A": 3.06, "Voronoi_volume_A3": 18.0, "Bader_charge_e": 1.21}, "top_over_its_two_ends_eV": {"r²SCAN": [3.84, 3.84]}, "top_over_the_lowest_form_eV": {"r²SCAN": 3.84}}], "lowest_route_in_any_direction": {"hops_in_a_repeat": 2, "repeat_A": 5.92, "highest_hop": 1, "migration_barrier_eV": {"r²SCAN": 3.84, "PBEsol": 3.84, "RPBE": 3.57}}}], "at_the_boundary": [{"defect": "the Ti vacancy", "searched": {"PET-MAD": {"starts": 743, "forms": 261, "paths": 324}, "r²SCAN": {"forms": 6, "paths": 2, "further_tops_looked_at": 17}}, "forms": [{"form": "A", "emptiest_Ti_site_before_it_was_emptied": {"height_A": 0.0, "neighbours_A": {"Si": [2.58, 2.58, 2.59, 2.59, 2.75, 2.75, 2.79, 2.79, 2.84, 2.84], "Ti": [3.22, 3.22, 3.24, 3.24]}, "next_atom_beyond_those_A": 4.2, "Voronoi_volume_A3": 15.1}, "nearest_atom_to_that_site_now_A": 2.51, "over_the_lowest_form_eV": {"r²SCAN": 0.0}}, {"form": "B", "emptiest_Ti_site_before_it_was_emptied": {"height_A": 3.03, "neighbours_A": {"Si": [2.48, 2.54, 2.54, 2.57, 2.66, 2.72, 2.76, 2.76, 2.77, 2.79], "Ti": [3.18, 3.2, 3.2, 3.24]}, "next_atom_beyond_those_A": 4.16, "Voronoi_volume_A3": 13.9}, "nearest_atom_to_that_site_now_A": 2.28, "over_the_lowest_form_eV": {"r²SCAN": 0.3}}, {"form": "C", "atoms_between_sites": ["Si", "Si"], "element_of_the_empty_site": "Si", "emptiest_Si_site_before_it_was_emptied": {"height_A": 1.15, "neighbours_A": {"Si": [2.31, 2.47, 2.7, 2.71], "Ti": [2.48, 2.59, 2.66, 2.79, 2.84]}, "next_atom_beyond_those_A": 3.07, "Voronoi_volume_A3": 14.1}, "nearest_atom_to_that_site_now_A": 1.58, "host_atoms_well_off_their_sites": 1, "over_the_lowest_form_eV": {"r²SCAN": 1.61}}, {"form": "D", "antisites": ["Si on Ti, 2.6 Å from the empty site"], "element_of_the_empty_site": "Si", "emptiest_Si_site_before_it_was_emptied": {"height_A": 1.99, "neighbours_A": {"Si": [2.47, 2.57, 2.7, 2.71, 2.72, 3.2, 3.2, 3.25], "Ti": [2.57, 2.58, 2.75, 2.76, 2.77]}, "next_atom_beyond_those_A": 3.91, "Voronoi_volume_A3": 14.1}, "nearest_atom_to_that_site_now_A": 2.54, "over_the_lowest_form_eV": {"r²SCAN": 1.64}}, {"form": "E", "antisites": ["Si on Ti, 2.8 Å from the empty site"], "element_of_the_empty_site": "Si", "emptiest_Si_site_before_it_was_emptied": {"height_A": 1.15, "neighbours_A": {"Si": [2.31, 2.47, 2.7, 2.71], "Ti": [2.48, 2.59, 2.66, 2.79, 2.84]}, "next_atom_beyond_those_A": 3.07, "Voronoi_volume_A3": 14.1}, "nearest_atom_to_that_site_now_A": 2.12, "over_the_lowest_form_eV": {"r²SCAN": 1.72}}], "main_hops": [{"hop": 1, "between_forms": ["A", "A"], "atoms_that_move_A": [["Ti", 3.31]], "Ti_at_the_top": {"height_A": 0.0, "neighbours_A": {"Si": [2.44, 2.44, 2.65, 2.65, 2.71, 2.71, 3.06, 3.06]}, "next_atom_beyond_those_A": 3.61, "Voronoi_volume_A3": 19.0, "Bader_charge_e": 1.25}, "top_over_its_two_ends_eV": {"r²SCAN": [2.48, 2.48]}, "top_over_the_lowest_form_eV": {"r²SCAN": 2.48}}, {"hop": 2, "between_forms": ["A", "B"], "atoms_that_move_A": [["Ti", 4.69]], "Ti_at_the_top": {"height_A": 0.89, "neighbours_A": {"Si": [2.36, 2.45, 2.49, 2.56, 2.88], "Ti": [2.79]}, "next_atom_beyond_those_A": 3.18, "Voronoi_volume_A3": 18.1, "Bader_charge_e": 1.18}, "top_over_its_two_ends_eV": {"r²SCAN": [4.06, 3.77]}, "top_over_the_lowest_form_eV": {"r²SCAN": 4.06}}], "lowest_route_along_[100]": {"hops_in_a_repeat": 2, "repeat_A": {"[100]": 4.78, "[01-1]": 0.0}, "highest_hop": 2, "migration_barrier_eV": {"r²SCAN": 4.06, "PBEsol": 4.08, "RPBE": 3.78}}, "lowest_route_along_[01-1]": {"hops_in_a_repeat": 2, "repeat_A": {"[100]": 0.0, "[01-1]": 5.92}, "highest_hop": 1, "migration_barrier_eV": {"r²SCAN": 2.48, "PBEsol": 2.5, "RPBE": 2.33}}}], "result": {"in the perfect crystal": {"migration_barrier_eV": {"r²SCAN": 3.84, "PBEsol": 3.84, "RPBE": 3.57}}, "along [100]": {"migration_barrier_eV": {"r²SCAN": 4.06, "PBEsol": 4.08, "RPBE": 3.78}}, "along [01-1]": {"migration_barrier_eV": {"r²SCAN": 2.48, "PBEsol": 2.5, "RPBE": 2.33}}, "segregation_energy_eV_negative_if_bound": {"r²SCAN": -0.45, "PBEsol": -0.34, "RPBE": -0.37}, "easiest_top_over_the_lowest_state_in_the_perfect_crystal_eV": {"r²SCAN": 2.03, "PBEsol": 2.16, "RPBE": 1.96}, "easiest_direction_less_the_perfect_crystal_eV": {"r²SCAN": -1.37, "PBEsol": -1.35, "RPBE": -1.24}, "agreement": "The methods agree on the sign. In r²SCAN, PBEsol and RPBE the migration barrier is lower along the boundary. They span 0.13 eV, or 9% of the largest.", "with_the_segregation_energy_counted": {"about": "That difference plus the segregation energy is the change in the activation energy of the flux that this defect carries, while it's dilute and in equilibrium with the perfect crystal. A strongly bound one soon fills its sites, and then gains less. Another defect may carry more.", "easiest_direction_less_the_perfect_crystal_eV": {"r²SCAN": -1.82, "PBEsol": -1.69, "RPBE": -1.61}, "agreement": "The methods agree on the sign. In r²SCAN, PBEsol and RPBE that flux has a lower activation energy along the boundary. They span 0.21 eV, or 12% of the largest."}, "log10_rates": {"about": "The common logarithm of (kT/h) exp(−E/kT), per second, with that migration barrier as E. The prefactor is assumed, and entropies and correlation are left out, so it may be off by a few powers of ten. It's for a defect that is already there.", "at_100_C": {"easiest direction": {"r²SCAN": -20.6, "PBEsol": -20.9, "RPBE": -18.6, "spread": 2.3}, "perfect crystal": {"r²SCAN": -39.0, "PBEsol": -39.0, "RPBE": -35.3, "spread": 3.7}}, "at_400_C": {"easiest direction": {"r²SCAN": -5.4, "PBEsol": -5.6, "RPBE": -4.3, "spread": 1.3}, "perfect crystal": {"r²SCAN": -15.6, "PBEsol": -15.6, "RPBE": -13.6, "spread": 2.0}}}}, "structures": {"of": "the Ti vacancy, at the boundary, relaxed in r²SCAN", "cell_A": [[9.5577, 5.9227, 0.0], [-9.5577, 5.9227, 0.0], [0.0, 0.0, 23.9105]], "boundary_at_z_A": 11.96, "symbols": "Si Si Si Si Si Si Si Si Si Si Si Si Si Si Si Si Si Si Si Si Si Si Si Si Si Si Si Si Si Si Si Si Ti Ti Ti Ti Ti Ti Ti Ti Si Si Si Si Si Si Si Si Si Si Si Si Si Si Si Si Si Si Si Si Si Si Si Si Si Si Si Si Si Si Si Si Si Si Si Si Si Si Si Si Si Si Si Si Si Si Si Si Si Si Si Si Si Si Si Si Si Si Si Si Si Si Si Si Si Si Si Si Si Si Si Si Si Si Si Si Si Si Si Si Si Si Si Si Si Si Si Si Si Si Si Si Si Si Si Si Ti Ti Ti Ti Ti Ti Ti Ti Ti Ti Ti Ti Ti Ti Ti Ti Ti Ti Ti Ti Ti Ti Ti Ti Ti Ti Ti Ti Ti Ti Ti Ti Ti Ti Ti Ti Ti Ti Ti Ti Ti Ti Ti Ti Ti Ti Ti Ti Ti Ti Ti Ti Ti Ti Ti", "lowest_form_A": [[-1.78, 11.53, 1.15], [-3.0, 8.57, 1.15], [-0.6, 9.53, 1.99], [-4.18, 6.57, 1.99], [-0.6, 9.53, 21.92], [-4.18, 6.57, 21.92], [-3.0, 8.57, 22.76], [-1.78, 11.53, 22.76], [3.0, 5.61, 1.15], [1.78, 2.65, 1.15], [4.18, 3.61, 1.99], [0.6, 0.65, 1.99], [4.18, 3.61, 21.92], [0.6, 0.65, 21.92], [1.78, 2.65, 22.76], [3.0, 5.61, 22.76], [3.0, 11.53, 1.15], [1.78, 8.57, 1.15], [4.18, 9.53, 1.99], [0.6, 6.57, 1.99], [4.18, 9.53, 21.92], [0.6, 6.57, 21.92], [1.78, 8.57, 22.76], [3.0, 11.53, 22.76], [7.78, 11.53, 1.15], [6.56, 8.57, 1.15], [8.95, 9.53, 1.99], [5.38, 6.57, 1.99], [8.95, 9.53, 21.92], [5.38, 6.57, 21.92], [6.56, 8.57, 22.76], [7.78, 11.53, 22.76], [-4.14, 10.6, 0.0], [-0.64, 7.63, 0.0], [0.64, 4.67, 0.0], [4.14, 1.71, 0.0], [0.64, 10.6, 0.0], [4.14, 7.63, 0.0], [5.42, 10.6, 0.0], [8.92, 7.63, 0.0], [-4.19, 8.43, 3.98], [-0.59, 11.39, 3.98], [-1.78, 9.44, 5.02], [-2.99, 6.48, 5.02], [-1.79, 11.28, 6.93], [-2.99, 8.33, 6.92], [-4.18, 6.37, 7.98], [-0.58, 9.35, 7.97], [-4.15, 8.23, 9.96], [-0.61, 11.19, 9.94], [-1.67, 9.15, 10.8], [-3.0, 6.23, 10.78], [-3.0, 6.23, 13.13], [-1.67, 9.14, 13.11], [-4.15, 8.23, 13.95], [-0.61, 11.19, 13.96], [-0.58, 9.35, 15.94], [-4.19, 6.37, 15.94], [-2.99, 8.33, 16.99], [-1.79, 11.28, 16.98], [-2.99, 6.48, 18.89], [-1.79, 9.44, 18.89], [-0.59, 11.39, 19.93], [-4.19, 8.43, 19.93], [0.59, 2.5, 3.98], [4.19, 5.47, 3.98], [2.99, 3.52, 5.02], [1.79, 0.56, 5.02], [3.0, 5.35, 6.93], [1.79, 2.4, 6.93], [0.59, 0.45, 7.97], [4.2, 3.41, 7.98], [0.61, 2.29, 9.95], [4.17, 5.26, 9.97], [3.0, 3.26, 10.8], [1.79, 0.3, 10.8], [1.79, 0.29, 13.11], [3.0, 3.26, 13.11], [0.61, 2.29, 13.96], [4.17, 5.26, 13.94], [4.19, 3.41, 15.94], [0.59, 0.44, 15.95], [1.79, 2.4, 16.98], [2.99, 5.35, 16.98], [1.79, 0.56, 18.89], [2.99, 3.52, 18.89], [4.19, 5.47, 19.93], [0.59, 2.5, 19.93], [0.59, 8.43, 3.98], [4.19, 11.39, 3.98], [2.99, 9.44, 5.02], [1.79, 6.48, 5.03], [2.99, 11.28, 6.93], [1.79, 8.32, 6.94], [0.6, 6.37, 7.99], [4.19, 9.33, 7.98], [0.53, 8.22, 9.95], [4.2, 11.2, 9.96], [2.99, 9.2, 10.81], [1.75, 6.2, 10.79], [1.75, 6.2, 13.12], [2.99, 9.2, 13.1], [0.53, 8.22, 13.96], [4.2, 11.2, 13.95], [4.19, 9.33, 15.93], [0.6, 6.37, 15.92], [1.79, 8.32, 16.97], [2.99, 11.28, 16.98], [1.79, 6.48, 18.88], [2.99, 9.44, 18.89], [4.19, 11.39, 19.93], [0.59, 8.43, 19.93], [5.37, 8.43, 3.98], [8.97, 11.39, 3.98], [7.77, 9.44, 5.02], [6.57, 6.48, 5.02], [7.77, 11.27, 6.92], [6.57, 8.32, 6.93], [5.37, 6.37, 7.98], [8.98, 9.35, 7.98], [5.39, 8.22, 9.97], [8.97, 11.18, 9.92], [7.79, 9.2, 10.81], [6.57, 6.21, 10.8], [6.57, 6.21, 13.11], [7.79, 9.2, 13.1], [5.39, 8.22, 13.94], [8.97, 11.18, 13.99], [8.97, 9.35, 15.92], [5.37, 6.37, 15.93], [6.57, 8.32, 16.98], [7.77, 11.27, 16.99], [6.57, 6.48, 18.89], [7.77, 9.44, 18.9], [8.97, 11.39, 19.93], [5.37, 8.43, 19.93], [-1.78, 7.5, 3.03], [-3.0, 10.46, 3.03], [-0.6, 7.4, 5.99], [-4.18, 10.36, 5.98], [-2.98, 10.26, 8.94], [-1.78, 7.29, 8.88], [-4.12, 10.09, 11.96], [-2.98, 10.26, 14.97], [-1.78, 7.29, 15.03], [-4.18, 10.37, 17.93], [-0.6, 7.4, 17.92], [-1.78, 7.5, 20.88], [-3.0, 10.46, 20.88], [3.0, 1.57, 3.03], [1.78, 4.53, 3.03], [4.18, 1.48, 5.98], [0.6, 4.43, 5.97], [1.79, 4.33, 8.91], [3.0, 1.38, 8.92], [4.16, 1.26, 11.96], [0.66, 4.14, 11.96], [1.79, 4.33, 15.0], [3.0, 1.38, 14.99], [0.6, 4.43, 17.94], [4.18, 1.47, 17.94], [3.0, 1.58, 20.88], [1.78, 4.53, 20.88], [3.0, 7.5, 3.03], [1.78, 10.46, 3.03], [4.18, 7.4, 5.98], [0.6, 10.36, 5.97], [1.78, 10.26, 8.92], [2.99, 7.31, 8.95], [4.14, 7.17, 11.96], [0.63, 10.15, 11.96], [1.78, 10.26, 14.99], [2.99, 7.31, 14.96], [0.6, 10.37, 17.94], [4.18, 7.4, 17.93], [3.0, 7.5, 20.88], [1.78, 10.46, 20.88], [7.78, 7.5, 3.03], [6.56, 10.46, 3.03], [8.96, 7.4, 5.97], [5.38, 10.36, 5.98], [6.56, 10.25, 8.92], [7.78, 7.31, 8.93], [8.93, 7.16, 11.96], [5.45, 10.14, 11.96], [6.56, 10.25, 14.99], [7.78, 7.31, 14.98], [5.38, 10.36, 17.93], [8.96, 7.4, 17.94], [7.78, 7.5, 20.88], [6.56, 10.46, 20.89]], "top_of_the_easiest_route_A": [[-1.78, 11.53, 1.15], [-3.0, 8.57, 1.15], [-0.6, 9.53, 1.99], [-4.18, 6.57, 1.99], [-0.6, 9.53, 21.92], [-4.18, 6.57, 21.92], [-3.0, 8.57, 22.76], [-1.78, 11.53, 22.76], [3.0, 5.61, 1.15], [1.78, 2.65, 1.15], [4.18, 3.61, 1.99], [0.6, 0.65, 1.99], [4.18, 3.61, 21.92], [0.6, 0.65, 21.92], [1.78, 2.65, 22.76], [3.0, 5.61, 22.76], [3.0, 11.53, 1.15], [1.78, 8.57, 1.15], [4.18, 9.53, 1.99], [0.6, 6.57, 1.99], [4.18, 9.53, 21.92], [0.6, 6.57, 21.92], [1.78, 8.57, 22.76], [3.0, 11.53, 22.76], [7.78, 11.53, 1.15], [6.56, 8.57, 1.15], [8.95, 9.53, 1.99], [5.38, 6.57, 1.99], [8.95, 9.53, 21.92], [5.38, 6.57, 21.92], [6.56, 8.57, 22.76], [7.78, 11.53, 22.76], [-4.14, 10.6, 0.0], [-0.64, 7.63, 0.0], [0.64, 4.67, 0.0], [4.14, 1.71, 0.0], [0.64, 10.6, 0.0], [4.14, 7.63, 0.0], [5.42, 10.6, 0.0], [8.92, 7.63, 0.0], [-4.19, 8.43, 3.97], [-0.59, 11.39, 3.97], [-1.79, 9.44, 5.02], [-2.99, 6.48, 5.01], [-1.82, 11.32, 6.92], [-2.99, 8.32, 6.92], [-4.18, 6.37, 7.97], [-0.65, 9.4, 7.92], [-4.15, 8.22, 9.98], [-0.54, 11.2, 9.94], [-1.68, 9.18, 10.8], [-3.03, 6.2, 10.78], [-3.03, 6.2, 13.13], [-1.68, 9.18, 13.12], [-4.15, 8.23, 13.94], [-0.54, 11.2, 13.97], [-0.65, 9.4, 15.99], [-4.18, 6.37, 15.94], [-2.99, 8.32, 16.99], [-1.82, 11.32, 17.0], [-2.99, 6.48, 18.9], [-1.79, 9.44, 18.89], [-0.59, 11.39, 19.94], [-4.19, 8.43, 19.94], [0.59, 2.5, 3.96], [4.19, 5.46, 3.97], [3.0, 3.51, 5.01], [1.79, 0.56, 5.01], [3.0, 5.34, 6.92], [1.79, 2.39, 6.92], [0.58, 0.46, 7.95], [4.2, 3.4, 7.97], [0.61, 2.28, 9.94], [4.19, 5.23, 9.96], [2.99, 3.23, 10.8], [1.67, 0.25, 10.8], [1.66, 0.25, 13.12], [2.99, 3.23, 13.11], [0.61, 2.28, 13.97], [4.19, 5.23, 13.95], [4.2, 3.4, 15.94], [0.58, 0.46, 15.96], [1.79, 2.39, 16.99], [3.0, 5.34, 16.99], [1.79, 0.56, 18.9], [3.0, 3.51, 18.9], [4.19, 5.46, 19.94], [0.59, 2.5, 19.95], [0.59, 8.43, 3.97], [4.19, 11.39, 3.97], [3.0, 9.44, 5.01], [1.79, 6.47, 5.01], [3.0, 11.28, 6.91], [1.78, 8.32, 6.9], [0.59, 6.3, 7.92], [4.18, 9.33, 7.98], [0.57, 8.13, 9.52], [4.18, 11.21, 9.95], [3.01, 9.23, 10.78], [1.85, 6.05, 10.8], [1.85, 6.05, 13.11], [3.01, 9.23, 13.13], [0.57, 8.13, 14.39], [4.18, 11.21, 13.96], [4.18, 9.33, 15.94], [0.59, 6.3, 15.99], [1.78, 8.32, 17.01], [3.0, 11.28, 17.0], [1.79, 6.47, 18.9], [3.0, 9.44, 18.9], [4.19, 11.39, 19.94], [0.59, 8.43, 19.94], [5.36, 8.43, 3.98], [8.96, 11.38, 3.97], [7.76, 9.44, 5.0], [6.55, 6.48, 5.0], [7.76, 11.27, 6.91], [6.56, 8.32, 6.92], [5.36, 6.38, 7.98], [8.96, 9.33, 7.96], [5.37, 8.21, 9.97], [8.97, 11.14, 9.9], [7.77, 9.19, 10.8], [6.58, 6.22, 10.8], [6.58, 6.22, 13.11], [7.77, 9.19, 13.11], [5.37, 8.21, 13.95], [8.97, 11.13, 14.01], [8.96, 9.33, 15.95], [5.36, 6.38, 15.93], [6.56, 8.32, 16.99], [7.76, 11.27, 17.0], [6.55, 6.48, 18.91], [7.76, 9.43, 18.91], [8.96, 11.38, 19.94], [5.36, 8.43, 19.93], [-1.78, 7.5, 3.03], [-3.0, 10.46, 3.02], [-0.6, 7.39, 5.96], [-4.18, 10.36, 5.98], [-2.98, 10.27, 8.94], [-1.77, 7.28, 8.9], [-4.09, 10.09, 11.96], [-2.98, 10.27, 14.97], [-1.77, 7.28, 15.01], [-4.18, 10.36, 17.93], [-0.6, 7.39, 17.95], [-1.78, 7.5, 20.88], [-3.0, 10.46, 20.89], [3.0, 1.58, 3.02], [1.78, 4.53, 3.02], [4.19, 1.48, 5.98], [0.6, 4.43, 5.95], [1.79, 4.3, 8.9], [2.98, 1.37, 8.93], [4.15, 1.22, 11.96], [0.63, 4.13, 11.96], [1.79, 4.3, 15.01], [2.98, 1.37, 14.98], [0.6, 4.43, 17.96], [4.19, 1.47, 17.93], [3.0, 1.58, 20.89], [1.78, 4.53, 20.89], [3.0, 7.5, 3.02], [1.78, 10.46, 3.02], [4.17, 7.4, 5.97], [0.6, 10.37, 5.96], [1.77, 10.26, 8.87], [2.98, 7.29, 8.94], [4.07, 7.18, 11.96], [0.46, 7.99, 11.95], [1.77, 10.26, 15.04], [2.98, 7.29, 14.97], [0.6, 10.37, 17.95], [4.17, 7.39, 17.94], [3.0, 7.5, 20.89], [1.78, 10.46, 20.89], [7.78, 7.5, 3.02], [6.56, 10.46, 3.02], [8.96, 7.41, 5.96], [5.37, 10.36, 5.98], [6.55, 10.25, 8.91], [7.77, 7.31, 8.92], [8.93, 7.2, 11.96], [5.39, 10.13, 11.96], [6.55, 10.24, 15.0], [7.77, 7.31, 14.99], [5.37, 10.36, 17.93], [8.96, 7.4, 17.96], [7.78, 7.5, 20.89], [6.55, 10.46, 20.89]]}, "run_times": ["search for forms and paths on the learned potential PET-MAD (191 atoms): 8,311 s on 16 vCPUs (AMD EPYC).", "r²SCAN relaxations of forms, paths and saddles in the DFT code, 21 runs (95 to 191 atoms): 147 to 11,511 s each on 8 vCPUs (AMD EPYC, Intel Xeon).", "search for forms and paths on the learned potential PET-MAD, 9 runs (95 to 191 atoms): 3 to 2,562 s each on 8 vCPUs (AMD EPYC, Intel Xeon).", "r²SCAN single point, with a search for lower electronic states, in the DFT code, 7 runs (191 atoms): 634 to 1,351 s each on 16 vCPUs (AMD EPYC, Intel Xeon).", "PBEsol stresses of the perfect crystal, for its lattice, in the DFT code (6 atoms): 76 s on 16 vCPUs (AMD EPYC).", "PBEsol single point, with a search for lower electronic states, in the DFT code, 3 runs (191 atoms): 383 to 490 s each on 16 vCPUs (AMD EPYC, Intel Xeon).", "RPBE stresses of the perfect crystal, for its lattice, in the DFT code (6 atoms): 59 s on 16 vCPUs (AMD EPYC).", "RPBE single point, with a search for lower electronic states, in the DFT code, 3 runs (191 atoms): 381 to 522 s each on 16 vCPUs (AMD EPYC, Intel Xeon).", "r²SCAN single point, with a search for lower electronic states, in the DFT code (192 atoms): 27 s on one H200.", "PBEsol single point, with a search for lower electronic states, in the DFT code (192 atoms): 19 s on one H200.", "RPBE single point, with a search for lower electronic states, in the DFT code (192 atoms): 24 s on one H200.", "r²SCAN single point, with a search for lower electronic states, in the DFT code, 8 runs (95 to 96 atoms): 209 to 499 s each on 8 vCPUs (AMD EPYC, Intel Xeon).", "PBEsol single point, with a search for lower electronic states, in the DFT code, 3 runs (95 to 96 atoms): 115 to 444 s each on 8 vCPUs (AMD EPYC, Intel Xeon).", "RPBE single point, with a search for lower electronic states, in the DFT code, 3 runs (95 to 96 atoms): 99 to 141 s each on 8 vCPUs (AMD EPYC, Intel Xeon)."]}